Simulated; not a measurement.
{"formula": "GeSb6Te10", "space_group": "R-3m", "property": "orbital make-up of the electronic states", "method": {"name": "r²SCAN+rVV10, with Löwdin's projections of the states", "program": "our DFT code", "known_error": "In our tests on 61 crystals, our DFT code and VASP agreed within 0.05 eV on a centre and 1 point on a share nine times in ten, but another choice of orbitals often changes a share by 10 to 60% of itself, and typically moves a centre by 0.1 eV, or by 0.3 for an early metal's d and 0.7 for a metal's p."}, "notes": ["Our DFT code projects the states on free atoms' orbitals, made orthogonal by Löwdin's method, and our own script averages over energy, so counts and shares are approximate.", "A shell's centre is the mean energy of the middle 80% of its filled states, over all its element's atoms, and its marks are the means around their 10% and 90% points. Its count includes its share of the bonds, so a formally empty shell has one too.", "Energies are from the valence-band top, and states are counted down to −17 eV. A shell may have gaps between its marks, so its centre is a mean and needn't be a level. Weight in a distant band can pull a mark far out, and the centre too.", "The shares of the highest filled and the lowest empty state are means over any states that are degenerate with them. Those within 0.3 eV can differ, since a flatter band nearby can outweigh that state.", "The rest of the states lies in shells that aren't named, such as most elements' outer s, or in no orbital, as between the atoms.", "These states are calculated without spin–orbit coupling, which would split Sb 5p and Te 5p, and could mix or swap the make-up of the band edges.", "The remaining notes are on the crystal's structure and ground state.", "Without spin–orbit coupling, a narrow gap in r²SCAN+rVV10 of a compound of Sb, Te, Hg or Tl can be too wide as well as too narrow.", "With spin–orbit coupling a gap in r²SCAN+rVV10 is usually too narrow, so it needn't be nearer the real one than the gap without."], "structure": {"cell": {"a": 4.275, "c": 103.187}, "sites": [["Ge", "3a", 0, 0, 0], ["Sb", "6c", 0, 0, 0.236], ["Sb", "6c", 0, 0, 0.2977], ["Sb", "6c", 0, 0, 0.4691], ["Te", "6c", 0, 0, 0.052], ["Te", "6c", 0, 0, 0.1166], ["Te", "6c", 0, 0, 0.1811], ["Te", "6c", 0, 0, 0.3495], ["Te", "6c", 0, 0, 0.4142]], "relaxed_in": "r²SCAN+rVV10", "starting_structure": "a guess, made by putting other elements into another crystal's structure, and relaxing or resizing it with learned potentials"}, "values": {"filled_shells": {"Ge 4s": {"electrons_per_atom": 1.9, "centre_eV": -7.58, "lower_mark_eV": -11.3, "upper_mark_eV": -1.4}, "Ge 4p": {"electrons_per_atom": 2.2, "centre_eV": null, "lower_mark_eV": null, "upper_mark_eV": -1.8}, "Sb 5s": {"electrons_per_atom": 1.9, "centre_eV": -9.23, "lower_mark_eV": -12.7, "upper_mark_eV": -2.3}, "Sb 5p": {"electrons_per_atom": 2.8, "centre_eV": null, "lower_mark_eV": null, "upper_mark_eV": -2.2}, "Te 5s": {"electrons_per_atom": 1.9, "centre_eV": -11.45, "lower_mark_eV": -12.9, "upper_mark_eV": -7.2}, "Te 5p": {"electrons_per_atom": 4.2, "centre_eV": -2.96, "lower_mark_eV": -6.3, "upper_mark_eV": -1.0}}, "shares_within_0.3_eV_of_the_valence_band_top_percent": {"Te 5p": 72, "Sb 5s": 14, "Sb 5p": 7, "Te 5s": 2, "Ge 4s": 1, "Ge 4p": 1, "the rest": 3}, "shares_within_0.3_eV_of_the_conduction_band_bottom_percent": {"Sb 5p": 55, "Te 5p": 24, "Ge 4p": 10, "Te 5s": 6, "Sb 5s": 1, "the rest": 4}, "shares_of_the_highest_filled_state_percent": {"Te 5p": 75, "Sb 5s": 19, "Ge 4s": 2, "the rest": 5}, "shares_of_the_lowest_empty_state_percent": {"Sb 5p": 64, "Te 5p": 12, "Te 5s": 11, "Ge 4p": 9, "Sb 5s": 1, "the rest": 4}}, "ground_state": {"method": "r²SCAN+rVV10", "program": "our DFT code", "energy_above_hull_meV_per_atom": 4, "magnetic_order": "none"}, "notes_on_the_results": {"notes": ["Part of Ge 4p lies far down, among the s bands, which pull its lower mark down to −10.8 eV, and can pull its centre too, which comes out at −4.08 eV, so neither is given as a value.", "Part of Sb 5p lies far down, among the s bands, which pull its lower mark down to −9.6 eV, and can pull its centre too, which comes out at −4.19 eV, so neither is given as a value."]}, "run_times": {"this_property": ["Our DFT code, r²SCAN+rVV10 single point with density of states (17 atoms, 8×8×8 k-mesh, 15×15×15 k-mesh for the density of states): 2.8 min on 16 vCPUs (AMD EPYC)."]}}